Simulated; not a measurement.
{"material": "I4/mmm Ca₄As₂O(001) on F-43m ZnS(110)", "family": "junctions of semiconductors and insulators", "design": {"substrate": "ZnS", "film": "Ca4As2O", "fit": 1}, "method": "One abrupt interface between two stoichiometric slabs in vacuum, at 0 K, with the film strained to the substrate. Indices are on the axes of each space group's standard setting. Each crystal was relaxed beforehand in r²SCAN+rVV10 in VASP. The learned potential PET-MAD ranked its faces and endings, and with D3 chose the arrangement, and but for magnetic metals and some other magnets set the film's thinning and inner displacements and each slab's far face, which DFT holds as they are. r²SCAN+rVV10 in our DFT code (PAW, 480 eV, dipole correction) relaxed up to 6 Å on each side of the interface, and the same atoms of each slab alone, for up to three pairs of endings. The values are those of the pair with the highest work of separation less the cost of its two cuts, which is the potential's less what the bare slabs gain in DFT. Band edges are those of the unstrained bulk crystals in HSE06, plus any spin–orbit shift from r²SCAN in VASP, lined up by the atoms' potentials in each slab's middle, and followed to the interface along any field there.", "check_against_measurements": {"summary": "The valence offsets were compared with published measurements on 103 pairs, whatever face was measured, and the conduction offsets on 40, many of them derived from measured gaps. They were 0.91 and 0.93 eV off (root mean square). Half of the valence offsets were within 0.38 eV, but 19 missed by over 1 eV, and the worst by 3.9 eV. Sorted afterwards, those with a face that is said to be made neutral by a partly filled plane, or with a warning of a field, did no better than predicting no change, and those with a gap of over 6 eV were about 1.2 eV off. The work and the dipole are unchecked. About a fifth of the library was added after this comparison: most of its magnets, ordered alloys and semimetals, every crystal of over 24 atoms, and those with Pr, Nd or a noble gas.", "properties": {"valence offset": {"bar": "missed, with a mean error in a change of 0.92 eV, against a bar of 0.35 and 1.76 for predicting no change", "least_change_taken_as_resolved": "0.95 eV"}, "conduction offset": {"bar": "missed, with a mean error in a change of 0.70 eV, against a bar of 0.35 and 1.42 for predicting no change", "least_change_taken_as_resolved": "0.95 eV"}}}, "known_limit": "Our DFT code often warns that a k-mesh, which is shifted off Γ, lacks the crystal's symmetry. For 107 bulk crystals with that warning, the HSE06 gaps were within 0.1 eV of VASP's. Its effect on the slabs is untested.", "warnings": ["Nothing tests how far the two crystals would react in time, or whether this interface could be grown. Other faces, endings or oxygen contents can give very different values."], "caution": "Some of these results are doubtful; see the notes after them.", "substrate": {"formula": "ZnS", "space_group": "F-43m", "lattice_lengths_A": [5.37, 5.37, 5.37], "face": "(110)", "cells_in_the_ending": 1, "outer_planes_before_relaxing": "ZnS, ZnS at 1.9 Å", "on_the_relaxed_bare_face": "each element's outermost atom lies at a depth of 0.0 Å for S and 0.6 Å for Zn", "hse06_gap_eV": 3.4, "r2scan_rvv10_gap_without_spin_orbit_coupling_eV": 2.7, "spin_orbit_coupling_included": true, "bare_ionisation_energy_eV": 6.79, "bare_electron_affinity_eV": 3.39}, "film": {"formula": "Ca4As2O", "space_group": "I4/mmm", "lattice_lengths_A": [4.53, 4.53, 15.358], "face": "(001)", "cells_in_the_ending": 1, "outer_planes_before_relaxing": "Ca, As at 0.5 Å, Ca₂O at 2.6 Å", "on_the_relaxed_bare_face": "each element's outermost atom lies at a depth of 0.0 Å for Ca, 0.4 Å for As and 2.5 Å for O", "note": "The lattice lengths are the unstrained crystal's, and the bare levels the strained film's.", "hse06_gap_eV": 1.86, "r2scan_rvv10_gap_without_spin_orbit_coupling_eV": 1.55, "spin_orbit_coupling_included": true, "bare_ionisation_energy_eV": 3.9, "bare_electron_affinity_eV": 2.05}, "fit": "5 cells of Ca₄As₂O(001) on 5 of ZnS(110), with [1-10] along [1-1-2], in 102.0 Å² and 205 atoms; the film is strained by +4.3% and −4.7% in the plane and +0.4% along its normal", "values": {"valence_offset_eV": 1.34, "conduction_offset_eV": -0.2, "work_of_separation_J_per_m2": 0.67, "shortest_distance_across_A": 2.38, "interface_dipole_eV": -1.55, "alignment": "straddling (type I), with the lower conduction edge in Ca₄As₂O and the higher valence edge in Ca₄As₂O"}, "standard_errors": {}, "definitions": {"valence_offset_eV": "The film's valence edge less the substrate's.", "conduction_offset_eV": "The film's conduction edge less the substrate's.", "work_of_separation_J_per_m2": "The energy to part the interface into two relaxed slabs, with the film still strained.", "shortest_distance_across_A": "The shortest distance between an atom of the substrate and one of the film.", "interface_dipole_eV": "How far joining raises the film's levels against the substrate's, from where a common vacuum level puts them."}, "search": ["the learned potential PET-MAD, with D3's dispersion, relaxed 32 placings, and has a work of separation of 0.74 J/m² for this one", "ZnS ends, before relaxing and in one cell of its face, in ZnS, ZnS at 1.9 Å", "Ca₄As₂O ends, before relaxing and in one cell of its face, in Ca, As at 0.5 Å, Ca₂O at 2.6 Å"], "other_endings": [], "bonding": "shortest distance across 2.38 Å (As–Zn, the film's atom first); contacts within 1.17 times their covalent radii and 0.7 Å of both atoms' shortest: As–Zn 2.9 per nm² at 2.38–2.57 Å, Ca–S 5.9 per nm² at 2.71–3.15 Å, Ca–Zn 2.0 per nm² at 3.25–3.39 Å", "structure": {"cell_A": [[3.798, 5.37, 0.0], [-11.392, 10.741, 0.0], [0.0, 0.0, 53.76]], "symbols": "Zn S Zn S Zn S Zn S Zn S Zn S Zn S Zn S Zn S Zn S Zn S Zn S Zn S Zn S Zn S Zn S Zn S Zn S Zn S Zn S Zn S Zn S Zn S Zn S Zn S Zn S Zn S Zn S Zn S Zn S Zn S Zn S Zn S Zn S Zn S Zn S Zn S Zn S Zn S Zn S Zn S Zn S Zn S Zn S Zn S Zn S Zn S Zn S Zn S Zn S Ca As Ca Ca O As Ca Ca As Ca Ca O As Ca Ca As Ca Ca O As Ca Ca As Ca Ca O As Ca Ca As Ca Ca O As Ca Ca As Ca Ca O As Ca Ca As Ca Ca O As Ca Ca As Ca Ca O As Ca Ca As Ca Ca O As Ca Ca As Ca Ca O As Ca Ca As Ca Ca O As Ca Ca As Ca Ca O As Ca Ca As Ca Ca O As Ca Ca As Ca Ca O As Ca Ca As Ca Ca O As Ca", "substrate_atoms": 100, "positions_from_the_learned_potential_A": [[-5.7, 13.81, 7.37], [-7.6, 9.49, 6.8], [-7.59, 10.74, 8.74], [-5.7, 12.08, 8.84], [-5.7, 13.44, 10.75], [-7.59, 14.79, 10.7], [-7.6, 10.74, 12.62], [-5.7, 12.08, 12.62], [-5.7, 13.43, 14.52], [-7.6, 9.4, 14.52], [-7.6, 10.74, 16.42], [-5.7, 12.08, 16.42], [-5.7, 13.43, 18.32], [-7.6, 14.77, 18.32], [-7.56, 10.7, 20.28], [-5.69, 12.12, 20.24], [-5.65, 13.51, 22.1], [-7.67, 14.7, 22.24], [-7.72, 10.99, 24.42], [-5.72, 12.26, 24.05], [-1.9, 8.44, 7.37], [-3.8, 4.12, 6.8], [-3.8, 5.37, 8.74], [-1.9, 6.71, 8.84], [-1.9, 8.07, 10.75], [-3.8, 9.42, 10.7], [-3.8, 5.37, 12.62], [-1.9, 6.71, 12.62], [-1.9, 8.06, 14.52], [-3.8, 4.03, 14.52], [-3.8, 5.37, 16.42], [-1.9, 6.71, 16.42], [-1.9, 8.06, 18.32], [-3.8, 9.4, 18.32], [-3.82, 5.45, 20.11], [-1.91, 6.76, 20.23], [-2.0, 8.2, 22.09], [-3.75, 9.61, 22.29], [-3.58, 5.74, 23.29], [-1.71, 6.72, 23.91], [-5.7, 8.44, 7.37], [-3.8, 9.49, 6.8], [-3.8, 10.74, 8.74], [-5.7, 6.71, 8.84], [-5.7, 8.07, 10.75], [-7.59, 9.42, 10.7], [-3.8, 10.74, 12.62], [-5.7, 6.71, 12.62], [-5.7, 8.06, 14.52], [-3.8, 9.4, 14.52], [-3.8, 10.74, 16.42], [-5.7, 6.71, 16.42], [-5.7, 8.06, 18.32], [-7.6, 9.4, 18.32], [-3.79, 10.75, 20.27], [-5.7, 6.79, 20.26], [-5.61, 8.27, 22.06], [-7.57, 9.51, 22.34], [-3.61, 11.85, 24.73], [-5.3, 6.97, 24.06], [1.9, 3.07, 7.37], [-7.6, 14.86, 6.8], [-7.59, 16.11, 8.74], [-9.49, 12.08, 8.84], [1.9, 2.7, 10.75], [0.0, 4.05, 10.7], [3.8, 5.37, 12.62], [-9.49, 12.08, 12.62], [1.9, 2.69, 14.52], [-7.6, 14.77, 14.52], [0.0, 0.0, 16.42], [-9.49, 12.08, 16.42], [1.9, 2.69, 18.32], [-0.0, 4.03, 18.32], [-7.61, 16.02, 20.28], [-9.49, 11.98, 20.16], [-9.45, 13.24, 22.08], [0.01, 3.82, 21.88], [3.49, 5.16, 24.29], [-9.76, 11.97, 23.96], [-1.9, 3.07, 7.37], [-0.0, 4.12, 6.8], [0.0, 5.37, 8.74], [1.9, 6.71, 8.84], [-1.9, 2.7, 10.75], [-3.8, 4.05, 10.7], [-0.0, 5.37, 12.62], [1.9, 6.71, 12.62], [-1.9, 2.69, 14.52], [-0.0, 4.03, 14.52], [-0.0, 5.37, 16.42], [1.9, 6.71, 16.42], [-1.9, 2.69, 18.32], [-3.8, 4.03, 18.32], [-0.04, 5.38, 20.13], [1.89, 6.66, 20.18], [-1.92, 2.59, 22.09], [-3.78, 3.99, 21.96], [0.06, 5.57, 23.19], [1.77, 6.73, 24.01], [0.14, 6.3, 46.96], [-1.77, 3.6, 46.55], [-0.24, 8.44, 44.42], [-1.38, 1.46, 44.45], [0.14, 6.29, 44.5], [-1.76, 3.6, 42.32], [0.14, 6.29, 41.79], [-1.76, 3.6, 39.37], [0.14, 6.29, 38.84], [-1.38, 1.46, 36.72], [-0.24, 8.44, 36.72], [-1.76, 3.6, 36.72], [0.14, 6.29, 34.61], [-1.76, 3.6, 34.08], [0.14, 6.29, 31.66], [-1.76, 3.6, 31.13], [-0.24, 8.46, 29.06], [-1.39, 1.47, 28.93], [0.16, 6.31, 28.97], [-1.81, 3.7, 26.93], [-0.01, 6.52, 26.29], [-4.42, 5.22, 46.96], [-2.53, 7.9, 46.55], [-4.8, 7.36, 44.42], [-2.14, 5.75, 44.45], [-4.42, 5.21, 44.5], [-2.52, 7.9, 42.32], [-4.42, 5.22, 41.79], [-2.52, 7.9, 39.37], [-4.42, 5.22, 38.84], [-2.14, 5.75, 36.72], [-4.8, 7.36, 36.72], [-2.52, 7.9, 36.72], [-4.42, 5.22, 34.61], [-2.52, 7.9, 34.08], [-4.42, 5.22, 31.66], [-2.52, 7.9, 31.13], [-4.77, 7.4, 29.09], [-2.14, 5.8, 29.03], [-4.43, 5.24, 29.03], [-2.61, 7.99, 27.05], [-4.42, 5.29, 26.51], [-5.94, 13.81, 46.96], [-7.84, 11.12, 46.55], [-10.12, 10.59, 44.42], [-7.46, 8.97, 44.45], [-5.94, 13.81, 44.5], [-7.84, 11.12, 42.32], [-5.94, 13.81, 41.79], [-7.84, 11.12, 39.37], [-5.94, 13.81, 38.84], [-7.46, 8.98, 36.72], [-10.12, 10.59, 36.72], [-7.84, 11.12, 36.72], [-5.94, 13.81, 34.61], [-7.84, 11.12, 34.08], [-5.94, 13.81, 31.66], [-7.84, 11.12, 31.13], [-10.09, 10.58, 28.95], [-7.44, 8.93, 29.09], [-5.95, 13.78, 28.99], [-7.72, 10.9, 26.89], [-5.88, 13.76, 26.4], [-5.18, 9.52, 46.96], [-7.08, 6.82, 46.55], [-5.56, 11.66, 44.42], [-2.9, 10.05, 44.45], [-5.18, 9.51, 44.5], [-7.08, 6.83, 42.32], [-5.18, 9.51, 41.79], [-7.08, 6.83, 39.37], [-5.18, 9.51, 38.84], [-2.9, 10.05, 36.72], [-5.56, 11.66, 36.72], [-7.08, 6.83, 36.72], [-5.18, 9.51, 34.61], [-7.08, 6.83, 34.08], [-5.18, 9.51, 31.66], [-7.08, 6.83, 31.13], [-5.58, 11.59, 28.99], [-2.93, 10.03, 29.11], [-5.21, 9.5, 29.36], [-7.11, 6.77, 27.08], [-5.14, 9.15, 26.01], [0.89, 2.0, 46.96], [2.79, 4.67, 46.55], [0.52, 4.14, 44.42], [-8.22, 13.27, 44.45], [0.89, 1.99, 44.5], [2.8, 4.68, 42.32], [0.9, 1.99, 41.79], [2.79, 4.68, 39.37], [0.9, 1.99, 38.84], [-8.22, 13.27, 36.72], [0.52, 4.14, 36.72], [2.8, 4.68, 36.72], [0.9, 1.99, 34.61], [2.79, 4.68, 34.08], [0.9, 1.99, 31.66], [2.79, 4.68, 31.13], [0.45, 4.16, 28.97], [-8.21, 13.27, 28.96], [0.92, 2.01, 28.83], [2.94, 4.64, 26.73], [0.79, 2.14, 26.35]], "relaxed_positions_A": [[-5.7, 13.81, 7.37], [-7.6, 9.49, 6.8], [-7.59, 10.74, 8.74], [-5.7, 12.08, 8.84], [-5.7, 13.44, 10.75], [-7.59, 14.79, 10.7], [-7.6, 10.74, 12.62], [-5.7, 12.08, 12.62], [-5.7, 13.43, 14.52], [-7.6, 9.4, 14.52], [-7.6, 10.74, 16.42], [-5.7, 12.08, 16.42], [-5.7, 13.43, 18.32], [-7.6, 14.77, 18.32], [-7.55, 10.71, 20.3], [-5.68, 12.12, 20.23], [-5.64, 13.51, 22.1], [-7.67, 14.7, 22.23], [-7.73, 11.03, 24.44], [-5.72, 12.26, 24.04], [-1.9, 8.44, 7.37], [-3.8, 4.12, 6.8], [-3.8, 5.37, 8.74], [-1.9, 6.71, 8.84], [-1.9, 8.07, 10.75], [-3.8, 9.42, 10.7], [-3.8, 5.37, 12.62], [-1.9, 6.71, 12.62], [-1.9, 8.06, 14.52], [-3.8, 4.03, 14.52], [-3.8, 5.37, 16.42], [-1.9, 6.71, 16.42], [-1.9, 8.06, 18.32], [-3.8, 9.4, 18.32], [-3.82, 5.45, 20.12], [-1.91, 6.75, 20.22], [-1.99, 8.2, 22.1], [-3.75, 9.61, 22.28], [-3.59, 5.73, 23.3], [-1.73, 6.74, 23.92], [-5.7, 8.44, 7.37], [-3.8, 9.49, 6.8], [-3.8, 10.74, 8.74], [-5.7, 6.71, 8.84], [-5.7, 8.07, 10.75], [-7.59, 9.42, 10.7], [-3.8, 10.74, 12.62], [-5.7, 6.71, 12.62], [-5.7, 8.06, 14.52], [-3.8, 9.4, 14.52], [-3.8, 10.74, 16.42], [-5.7, 6.71, 16.42], [-5.7, 8.06, 18.32], [-7.6, 9.4, 18.32], [-3.79, 10.75, 20.27], [-5.7, 6.79, 20.25], [-5.61, 8.28, 22.06], [-7.57, 9.51, 22.33], [-3.62, 11.86, 24.75], [-5.32, 6.97, 24.05], [1.9, 3.07, 7.37], [-7.6, 14.86, 6.8], [-7.59, 16.11, 8.74], [-9.49, 12.08, 8.84], [1.9, 2.7, 10.75], [0.0, 4.05, 10.7], [3.8, 5.37, 12.62], [-9.49, 12.08, 12.62], [1.9, 2.69, 14.52], [-7.6, 14.77, 14.52], [0.0, 0.0, 16.42], [-9.49, 12.08, 16.42], [1.9, 2.69, 18.32], [0.0, 4.03, 18.32], [-7.61, 16.03, 20.29], [-9.5, 11.99, 20.15], [-9.46, 13.25, 22.07], [0.0, 3.83, 21.89], [3.49, 5.17, 24.29], [-9.76, 11.98, 23.94], [-1.9, 3.07, 7.37], [-0.0, 4.12, 6.8], [0.0, 5.37, 8.74], [1.9, 6.71, 8.84], [-1.9, 2.7, 10.75], [-3.8, 4.05, 10.7], [0.0, 5.37, 12.62], [1.9, 6.71, 12.62], [-1.9, 2.69, 14.52], [0.0, 4.03, 14.52], [0.0, 5.37, 16.42], [1.9, 6.71, 16.42], [-1.9, 2.69, 18.32], [-3.8, 4.03, 18.32], [-0.04, 5.39, 20.14], [1.89, 6.66, 20.17], [-1.93, 2.59, 22.09], [-3.78, 3.99, 21.96], [0.03, 5.57, 23.21], [1.76, 6.72, 24.01], [0.14, 6.29, 46.99], [-1.76, 3.6, 46.58], [-0.24, 8.44, 44.45], [-1.38, 1.45, 44.48], [0.14, 6.29, 44.53], [-1.76, 3.6, 42.35], [0.14, 6.29, 41.82], [-1.76, 3.6, 39.4], [0.14, 6.29, 38.87], [-1.38, 1.46, 36.75], [-0.24, 8.44, 36.76], [-1.76, 3.6, 36.75], [0.14, 6.29, 34.64], [-1.76, 3.6, 34.11], [0.14, 6.29, 31.69], [-1.76, 3.6, 31.16], [-0.24, 8.46, 29.07], [-1.39, 1.47, 28.95], [0.17, 6.31, 28.96], [-1.79, 3.7, 26.94], [-0.0, 6.53, 26.32], [-4.42, 5.22, 46.99], [-2.52, 7.89, 46.58], [-4.8, 7.36, 44.45], [-2.14, 5.75, 44.48], [-4.42, 5.21, 44.53], [-2.52, 7.9, 42.35], [-4.42, 5.22, 41.82], [-2.52, 7.9, 39.4], [-4.42, 5.21, 38.87], [-2.14, 5.75, 36.75], [-4.8, 7.36, 36.76], [-2.52, 7.9, 36.75], [-4.42, 5.22, 34.64], [-2.52, 7.9, 34.11], [-4.42, 5.21, 31.69], [-2.52, 7.9, 31.16], [-4.76, 7.4, 29.12], [-2.14, 5.8, 29.04], [-4.43, 5.24, 29.04], [-2.6, 8.0, 27.06], [-4.42, 5.28, 26.55], [-5.94, 13.81, 46.99], [-7.84, 11.12, 46.58], [-10.11, 10.58, 44.45], [-7.45, 8.97, 44.48], [-5.94, 13.81, 44.53], [-7.83, 11.12, 42.35], [-5.94, 13.81, 41.82], [-7.83, 11.12, 39.4], [-5.94, 13.81, 38.87], [-7.46, 8.97, 36.75], [-10.11, 10.59, 36.76], [-7.83, 11.12, 36.75], [-5.94, 13.81, 34.64], [-7.83, 11.12, 34.11], [-5.94, 13.81, 31.69], [-7.83, 11.12, 31.16], [-10.09, 10.58, 28.98], [-7.44, 8.93, 29.13], [-5.95, 13.78, 29.02], [-7.72, 10.89, 26.91], [-5.88, 13.75, 26.42], [-5.18, 9.52, 46.99], [-7.08, 6.82, 46.58], [-5.56, 11.66, 44.45], [-2.9, 10.05, 44.48], [-5.18, 9.51, 44.53], [-7.07, 6.83, 42.35], [-5.18, 9.51, 41.82], [-7.08, 6.83, 39.4], [-5.18, 9.51, 38.87], [-2.9, 10.05, 36.75], [-5.56, 11.66, 36.76], [-7.07, 6.83, 36.75], [-5.18, 9.51, 34.64], [-7.08, 6.83, 34.11], [-5.18, 9.51, 31.69], [-7.08, 6.83, 31.16], [-5.58, 11.59, 29.02], [-2.93, 10.03, 29.14], [-5.2, 9.5, 29.38], [-7.1, 6.77, 27.1], [-5.14, 9.14, 26.01], [0.9, 2.0, 46.99], [2.79, 4.67, 46.58], [0.52, 4.14, 44.45], [-8.21, 13.27, 44.48], [0.9, 1.99, 44.53], [2.8, 4.68, 42.35], [0.9, 1.99, 41.82], [2.8, 4.68, 39.4], [0.9, 1.99, 38.87], [-8.21, 13.27, 36.75], [0.52, 4.14, 36.76], [2.8, 4.68, 36.75], [0.9, 1.99, 34.64], [2.8, 4.68, 34.11], [0.9, 1.99, 31.69], [2.8, 4.68, 31.16], [0.45, 4.15, 28.99], [-8.21, 13.27, 28.99], [0.93, 2.01, 28.84], [2.95, 4.63, 26.74], [0.83, 2.14, 26.37]], "largest_force_eV_per_A": 0.034}, "notes_on_the_results": {"warnings": ["The joined cell has rearranged, moving an atom of Zn in ZnS by 1.4 Å, and another search could end elsewhere."]}, "run_times": ["structure search with the learned potential PET-MAD and D3 (205 atoms): 373 s on 16 vCPUs (AMD EPYC).", "r²SCAN+rVV10 potentials and edges of a bulk crystal in our DFT code, 2 runs (2 to 7 atoms): 4 to 5 s each on 16 vCPUs (AMD EPYC).", "HSE06 band edges of a bulk crystal in our DFT code, 2 runs (2 to 7 atoms): 9 s each on 16 vCPUs (AMD EPYC, Intel Xeon).", "r²SCAN+rVV10 relaxation of a slab in our DFT code, 3 runs (100 to 205 atoms): 55 to 1,082 s each on 16 vCPUs (AMD EPYC, Intel Xeon).", "r²SCAN+rVV10 single point of a slab in our DFT code, 3 runs (100 to 205 atoms): 50 to 387 s each on 16 vCPUs (AMD EPYC)."]}